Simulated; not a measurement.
{"subject": "a clean grain boundary", "material": "NiSi2 (fluorite)", "boundary": "Σ5 (430)/(100)[001] asymmetric tilt boundary", "method": "Plane-wave PAW DFT in our DFT code, at 0 K, without vibrations or spin–orbit coupling. The cell is a periodic bicrystal of 147 atoms, with two equivalent boundaries about 14 Å apart. r²SCAN relaxed its atoms (to 0.01 eV/Å, from a shaken start in place of the program's test for saddles) and its third vector, with the other two held at r²SCAN's bulk lattice. The boundary's energy is the bicrystal's excess over the perfect crystal, on the same k-points in the plane. The work of separation is the energy to part one boundary into two faces in the same repeat, so it has no plastic work and no larger reconstruction. The faces are as the cut leaves them, and may keep part of the boundary. r²SCAN relaxed the faces on a coarser mesh, and their energy is on the bicrystal's. The values in PBEsol and RPBE are single points on r²SCAN's structures, scaled evenly to each method's own bulk volume. The bicrystal's mesh has 48 k-points, a Gaussian smearing of 0.15 eV is extrapolated to none, and the smooth cutoff's middle is 480 eV in r²SCAN, 450 eV in PBEsol and 450 eV in RPBE. The search for lower electronic states was on for these energies.", "search": "Potentials only proposed the structures. 5,330 trials, many with annealing, varied the grains' slide and the boundary's number of atoms, in one coincidence cell alone, at the crystal's own composition. Most ran on the learned potential NEP89, and the learned potential PET-MAD ranked the best. The first two searches, which were independent, did not end on the same energy. r²SCAN relaxed 4 candidates, and this is the lowest that ended soundly, or the simplest within 0.003 J/m² plus 0.7% of it. The cut is the weakest that the potential found among 116 flat and wavy ones, with the two weakest compared in r²SCAN.", "lab_check": "Our energies of conducting compounds' boundaries have no lab check, as we found no usable measurement.", "our_tests": "These are of samples from all our crystals. Of 62 boundaries searched again, about three times as long and from other seeds, 4 fell by 3 to 5% in energy and no other by over 1%. In 30, grains 1.7 times as thick changed the energy by 1.3% on average (at most 6.5%), and the excess volume by 0.03 Å (10% of its mean). Relaxing 13 again, with no symmetry and the program's own tolerances and test for saddles, left 12 within 0.5%, while one grain of the other transformed. On six, VASP's r²SCAN was within 3% of our DFT code's in the work of separation, and in the energy within 4%, or 0.003 J/m² for a twin of 0.02.", "doubts": ["Its work of separation is an upper bound, as a larger repeat or a further search may find a weaker cut."], "geometry": {"disorientation_deg": 36.9, "lower_grain's_directions": {"x": "[001]", "y": "[3-40]"}, "r²SCAN_lattice_constants_A": [5.386, 5.386, 5.386], "in_series": ["the misorientation of the (310) twin, on other planes through [001], at 18.4° (the plane's inclination to (310))"]}, "boundary_energy_J_m2": {"r²SCAN": 1.066, "PBEsol": 1.018, "RPBE": 0.873}, "work_of_separation_J_m2": {"r²SCAN": 1.91, "PBEsol": 2.15, "RPBE": 1.44}, "agreement": "The methods agree on the sign of the boundary's energy, and span 18% of r²SCAN's value. The methods agree on the sign of the work of separation, and span 37% of r²SCAN's value.", "r²SCAN_form": {"about": "A bond joins unlike atoms within 2.92 Å, so any between like atoms go uncounted. An atom is disturbed if its nearest shells, of twelve or more atoms, lie, as a root mean square, over a tenth of the shortest bond from their places in either grain. A hole's radius is the distance from its middle to the nearest nucleus. Counts are for one boundary.", "excess_volume_A3_per_A2": 0.34, "repeat_in_coincidence_cells": 1, "repeat's_area_A2": 72.5, "the_boundary's_plane_is": "no mirror or glide plane", "disturbed_atoms_per_nm2": 48.3, "net_bonds_missing_per_nm2": 11.0, "bonds_cut_in_separation_per_nm2": 13.8, "shortest_distances_A": {"bicrystal": {"Ni–Ni": 2.51, "Ni–Si": 2.24, "Si–Si": 2.38}, "bulk": {"Ni–Ni": 3.81, "Ni–Si": 2.33, "Si–Si": 2.69}}, "roomiest_hole's_radius_A": {"bicrystal": 2.45, "bulk": 2.33}}, "r²SCAN_sites": {"about": "The 12 most disturbed of the boundary's unlike sites, and then the bulk's.", "columns": ["element", "height_over_the_boundary_A", "in_each_repeat", "bonds", "shortest_bond_A", "mean_bond_A", "voronoi_volume_A3", "bader_charge_e"], "rows": [["Ni", -0.11, 1, 8, 2.31, 2.42, 13.0, -0.53], ["Ni", 0.11, 1, 6, 2.27, 2.31, 11.7, -0.71], ["Si", -1.61, 2, 4, 2.32, 2.36, 15.3, 0.3], ["Ni", 0.26, 1, 6, 2.24, 2.33, 13.5, -0.6], ["Ni", -1.49, 1, 6, 2.25, 2.32, 13.1, -0.7], ["Ni", -0.75, 1, 8, 2.32, 2.39, 12.0, -0.64], ["Si", 1.53, 2, 3, 2.27, 2.3, 14.3, 0.31], ["Ni", -2.01, 1, 6, 2.25, 2.29, 12.6, -0.79], ["Si", 1.34, 2, 3, 2.35, 2.4, 15.3, 0.22], ["Si", 1.18, 2, 4, 2.35, 2.45, 16.3, 0.33], ["Si", -1.07, 2, 4, 2.34, 2.39, 14.6, 0.26], ["Si", -0.6, 2, 3, 2.24, 2.32, 14.0, 0.34], ["Ni", "bulk", null, 8, 2.33, 2.33, 11.0, -0.98], ["Si", "bulk", null, 4, 2.33, 2.33, 14.0, 0.49]]}, "r²SCAN_other_forms": [{"repeat_in_coincidence_cells": 1, "boundary_energy_J_m2": 1.071, "excess_volume_A3_per_A2": 0.34}, {"repeat_in_coincidence_cells": 1, "boundary_energy_J_m2": 1.098, "excess_volume_A3_per_A2": 0.19}], "r²SCAN_structure": {"about": "The relaxed bicrystal, in Cartesian Å. One boundary lies at z = 13.53, and the other at about 0.", "cell": [[5.386, 0.0, 0.0], [2.693, 13.465, 0.0], [-2.693, -5.194, 27.061]], "atoms": ["Ni 2.69 8.44 0.20", "Si 4.00 10.40 0.69", "Si 6.77 10.40 0.69", "Ni 2.69 12.31 0.84", "Si 4.11 0.91 1.16", "Si 1.27 0.91 1.16", "Ni 5.39 2.83 1.58", "Si 1.49 4.64 1.70", "Si 3.89 4.64 1.70", "Ni 5.39 6.43 2.10", "Si 6.75 8.24 2.15", "Si 4.02 8.24 2.15", "Ni 5.39 10.26 2.45", "Si 4.05 12.17 2.73", "Si 6.72 12.17 2.73", "Ni 2.69 0.58 3.06", "Si 1.36 2.50 3.34", "Si 4.03 2.50 3.34", "Ni 2.69 4.32 3.78", "Si 4.04 6.18 3.88", "Si 1.35 6.18 3.88", "Ni 2.69 8.09 4.11", "Si 6.73 9.96 4.31", "Si 4.04 9.96 4.31", "Ni 2.69 11.86 4.61", "Si 4.03 0.29 4.92", "Si 1.35 0.29 4.92", "Ni 5.39 2.15 5.24", "Si 4.06 4.04 5.55", "Si 1.32 4.04 5.55", "Ni 5.39 5.93 5.79", "Si 1.34 7.82 5.97", "Si 4.04 7.82 5.97", "Ni 5.39 9.72 6.20", "Si 6.73 11.59 6.50", "Si 4.04 11.59 6.50", "Ni 2.69 0.00 6.81", "Si 1.34 1.87 7.12", "Si 4.04 1.87 7.12", "Ni 2.69 3.75 7.42", "Si 1.35 5.65 7.65", "Si 4.04 5.65 7.65", "Ni 2.69 7.53 7.83", "Si 4.02 9.43 8.07", "Si 6.76 9.43 8.07", "Ni 2.69 11.32 8.38", "Si 1.35 -0.29 8.70", "Si 4.03 -0.29 8.70", "Ni 0.00 1.60 9.01", "Si 1.34 3.50 9.31", "Si 4.04 3.50 9.31", "Ni 5.39 5.37 9.51", "Si 4.04 7.28 9.74", "Si 1.34 7.28 9.74", "Ni 5.39 9.15 9.84", "Si 6.72 10.97 10.27", "Si 4.05 10.97 10.27", "Ni 2.69 -0.58 10.56", "Si 4.03 1.29 10.89", "Si 1.36 1.29 10.89", "Ni 2.69 3.21 11.17", "Si 1.33 5.22 11.47", "Si 4.06 5.22 11.47", "Ni 2.69 7.04 11.52", "Si 1.20 8.82 11.92", "Si 4.19 8.82 11.92", "Ni 2.69 10.64 12.04", "Si 1.27 -0.91 12.46", "Si 4.11 -0.91 12.46", "Ni 0.00 1.16 12.78", "Si 4.07 3.06 12.93", "Si 1.31 3.06 12.93", "Ni 5.39 5.03 13.42", "Ni 2.69 8.37 13.64", "Ni 2.69 -2.27 13.79", "Si 4.08 6.81 14.71", "Si 1.31 6.81 14.71", "Si 1.26 1.43 14.87", "Si 4.12 1.43 14.87", "Si 4.07 9.61 14.95", "Si 1.31 9.61 14.95", "Si 1.36 4.12 15.06", "Si 4.03 4.12 15.06", "Si 4.18 -1.18 15.07", "Si 1.21 -1.18 15.07", "Ni 2.69 0.18 16.26", "Ni 5.39 8.15 16.26", "Ni 2.69 5.50 16.27", "Ni 0.00 2.77 16.38", "Ni 0.00 -2.62 16.45", "Si 1.35 6.84 17.59", "Si 4.04 6.84 17.59", "Si 4.06 9.47 17.65", "Si 1.33 9.47 17.65", "Si 1.37 -1.22 17.67", "Si 4.02 -1.22 17.67", "Si 1.36 4.15 17.68", "Si 4.02 4.15 17.68", "Si 4.03 1.44 17.70", "Si 1.36 1.44 17.70", "Ni 0.00 5.48 18.97", "Ni 2.69 -2.60 18.98", "Ni 2.69 8.15 19.01", "Ni 0.00 0.09 19.04", "Ni 2.69 2.81 19.04", "Si 1.34 6.82 20.31", "Si 4.05 6.82 20.31", "Si 1.35 9.53 20.32", "Si 4.04 9.53 20.32", "Si 1.33 4.14 20.34", "Si 4.05 4.14 20.34", "Si -1.35 -1.26 20.36", "Si 1.35 -1.26 20.36", "Si 4.05 1.46 20.37", "Si 1.34 1.46 20.37", "Ni 2.69 5.46 21.64", "Ni 5.39 8.18 21.64", "Ni 2.69 0.12 21.67", "Ni 0.00 -2.60 21.70", "Ni 0.00 2.79 21.71", "Si 1.36 6.83 22.98", "Si 4.03 6.83 22.98", "Si 4.02 4.12 23.00", "Si 1.36 4.12 23.00", "Si 1.33 -3.97 23.01", "Si -1.33 -3.97 23.01", "Si 1.33 -1.20 23.04", "Si -1.33 -1.20 23.04", "Si 4.04 1.43 23.09", "Si 1.35 1.43 23.09", "Ni 2.69 -2.57 24.23", "Ni 0.00 5.50 24.30", "Ni 2.69 2.78 24.41", "Ni 0.00 0.12 24.42", "Ni 2.69 8.09 24.42", "Si -1.48 -4.01 25.61", "Si 1.48 -4.01 25.61", "Si 4.03 4.15 25.62", "Si 1.36 4.15 25.62", "Si 1.31 -1.34 25.73", "Si -1.31 -1.34 25.73", "Si 4.12 6.84 25.81", "Si 1.26 6.84 25.81", "Si 1.31 1.46 25.97", "Si 4.08 1.46 25.97", "Ni 0.00 -2.92 26.89", "Ni 2.69 -0.10 27.04"]}, "run_times": ["search for the boundary's low forms, on the learned potential NEP89 (in LAMMPS) and the learned potential PET-MAD, 6 runs: 1,459 to 2,060 s each on 16 vCPUs (AMD EPYC).", "r²SCAN relaxation of the bulk, in our DFT code (3 atoms): 19 s on 16 vCPUs (AMD EPYC).", "r²SCAN relaxation of one form of the boundary, with single points of it and of the perfect crystal, in our DFT code, 4 runs (141 to 162 atoms): 315 to 797 s each on 32 vCPUs (AMD EPYC, Intel Xeon).", "r²SCAN single points of the bicrystal and the perfect crystal, in our DFT code, 3 runs (90 to 150 atoms): 1,401 to 3,667 s each on 32 vCPUs (AMD EPYC, Intel Xeon).", "search for the weakest cut, on the learned potential PET-MAD (147 atoms): 159 s on 16 vCPUs (AMD EPYC).", "r²SCAN relaxation and single point of the cleaved cell, in our DFT code, 2 runs (147 atoms): 1,103 to 2,369 s each on 32 vCPUs (Intel Xeon).", "PBEsol relaxation of the bulk, in our DFT code (3 atoms): 17 s on 16 vCPUs (AMD EPYC).", "PBEsol single points of the bicrystal and the perfect crystal, in our DFT code (147 atoms): 896 s on 32 vCPUs (AMD EPYC).", "PBEsol single point of the cleaved cell, in our DFT code (147 atoms): 432 s on 32 vCPUs (Intel Xeon).", "RPBE relaxation of the bulk, in our DFT code (3 atoms): 24 s on 16 vCPUs (AMD EPYC).", "RPBE single points of the bicrystal and the perfect crystal, in our DFT code (147 atoms): 1,052 s on 32 vCPUs (AMD EPYC).", "RPBE single point of the cleaved cell, in our DFT code (147 atoms): 337 s on 32 vCPUs (AMD EPYC)."]}